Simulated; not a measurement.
{"property": "local vibrational modes of a defect", "host": "bixbyite Y₂O₃", "formula": "Y2O3", "defect": "an interstitial O paired with an interstitial O", "symbol": "O_i–O_i", "charge": "0", "space_group_of_the_host": "Ia-3", "series": ["Local modes of an interstitial O paired with another defect, in bixbyite Y₂O₃", "Local modes of O_i–O_i in bixbyite Y₂O₃, by charge", "Local modes of O_i–O_i(0) across hosts"], "method": "Every value is calculated by DFT, and not measured, in the plane-wave PAW program VASP 6.6.1, and is in the meta-GGA r²SCAN unless it's under another method's name. The cell has 80 sites, on the lattice of r²SCAN in our DFT code, with one mean-value k-point, a cutoff of 500 eV and the PAW files O_GW_new and Y_sv. Each run began with a rough one in PBEsol. The form and spin that it starts from were the lowest at this charge in HSE06, in a search of many sites, shapes and spins in our DFT code, on an earlier build, in which this charge is stable for some Fermi levels. That leaves out states whose carrier spreads into the host's bands. Such a search misses a lower form in about 4% of cases. r²SCAN relaxed that start, and moved each light atom (O#2 and O#1) by ±0.02 Å along three axes. The other force constants began as the perfect supercell's in r²SCAN, with guessed springs for new bonds. Those that a local mode needs were then calculated, by further moves along it, until at least 95% of it lay along calculated moves. That analysis is by our own code. To compare methods, the screened hybrid HSE06 and the GGAs PBEsol and RPBE were each set to relax the defect in that cell, and to move it there along the highest of those modes, up to three (only the highest of a degenerate set), allowing for a small change in their shape. All keep that one lattice. Each method's own would change its values. There is no dispersion term, spin–orbit coupling, temperature or zero-point expansion of the lattice.", "lab_check": "For modes of heavier atoms, r²SCAN passed a check against 45 measured lines in semiconductors, with none in an oxide. It found no mode for one. Its harmonic values of the rest were 2.0% off on average and 9% at worst, and its changes between defects in one host were 8% off, with the right sign in 269 of the 270 that were over 3%. HSE06 was about 2% off, and PBEsol and RPBE 3 to 4% too low. Over both H and heavier atoms, 45 isotope shifts were 4.6% off. Most of the measured lines were read in abstracts, reviews and tables, and no mode in a gap of the host's bands was among them.", "known_error": "In 95 defects in oxides, nitrides and other crystals with wide gaps, a cell of about twice this size changed local modes by 0.5% on average and 2.6% at most, but for one that relaxed otherwise. A 2×2×2 k-mesh changed those of about 120 defects by 0.2% on average and 3% at most. Harder PAW files at 950 eV changed 115 defects' modes by 0.5% on average and 7% at most. Moving every atom changed three defects' by at most 0.2%. A mode near a band's edge can count as local in one cell and not in another, and one can be missed if it's weakly localised, above all in a gap, or if it lies mostly on a displaced neighbour. Under 1,000 cm⁻¹ HSE06's values, which come from its forces, are now and then rough. ", "definitions": "A local mode here lies outside the perfect crystal's phonon bands (over 1% above their top, or in a gap and 2.5% clear of them), and has at least 30% of its kinetic energy on the light atoms and their neighbours. The defect's other atoms may have modes of their own, which are given apart, and only where they were calculated and lie over 2% above the bands. The point group is that of the atoms within about 3 Å of the defect, to 0.05 Å. Modes that it makes degenerate are given as one, at their mean, since the cell's shape and its k-points can split them, and can lower the point group too. Wavenumbers are harmonic unless they're called anharmonic, and are for each element's commonest isotope. Whether a mode shows in infrared absorption or Raman scattering isn't calculated. A light atom's force constants and own wavenumbers are with every other atom held, along its three principal axes, and aren't lines of a spectrum. Its quartiles are those of the wavenumbers among which its kinetic energy along that axis is shared once all atoms move. Inside the host's bands these are rough, since they rest mostly on the perfect crystal's force constants, and are no sharp lines. A small v is a vacancy.", "structure_in_r²SCAN": {"shape": "One O lies between the sites, with 1 O at 1.47 Å and 3 Y at 2.22 to 2.42 Å. One O lies 0.91 Å from a 4-fold site of O, with 1 O at 1.48 Å and 3 Y at 2.22 to 2.38 Å. Those two atoms are 3.27 Å apart. Of the host's other atoms, these have drawn apart: Y–O from 2.28 to 3.13 Å.", "point_group": "C1", "atoms_Å": {"O#1": "0.000 0.000 0.000", "O#2": "0.856 -0.867 3.038", "O#3": "-0.115 0.001 3.718", "O#4": "-0.961 -0.111 1.117", "Y#5": "-1.650 1.431 -0.388", "Y#6": "1.083 1.008 1.868", "Y#7": "1.220 -1.838 -0.326", "Y#8": "1.104 -1.764 5.066", "Y#9": "-1.295 -1.824 2.490"}, "largest_force_left_eV/Å": 0.008}, "electrons_in_r²SCAN": {"net_spin_μB": 0, "least_gap_within_one_spin_at_the_k_point_eV": 4.72, "energies_of_other_net_spins_above_it_unrelaxed_eV": {"2 μB": 3.98}}, "top_of_the_host's_phonon_bands_in_r²SCAN": "619 cm⁻¹, from the force constants of a perfect cell of 160 sites. Those lack the long-range field of the longest longitudinal optical waves, which may lie higher, or in a gap. Without that field a gap among the optical bands can also close, and a mode in it then isn't listed.", "local_modes": [{"r²SCAN_wavenumber_cm⁻¹": 943, "degeneracy": 1, "lies": "52% above the host's phonon bands", "motion": "It mainly stretches O#3–O#2.", "shares_of_its_kinetic_energy": {"O#3": 0.59, "O#2": 0.4}, "moves_for_a_longest_of_1": {"O#2": "0.54 -0.49 -0.38", "O#3": "-0.68 0.52 0.51"}, "changes_of_bonds_with_those_moves": {"O#2–O#3": 1.82, "O#2–Y#6": 0.16, "O#2–Y#9": 0.2}, "direction_of_O#2's_move": "8° from a ⟨111⟩ direction", "isotopes_in_r²SCAN": [{"change": "¹⁸O in place of ¹⁶O at O#2 and O#1", "wavenumber_cm⁻¹": 922, "shift_cm⁻¹": -21.1}, {"change": "¹⁸O in place of ¹⁶O at O#3", "wavenumber_cm⁻¹": 911, "shift_cm⁻¹": -31.6}], "by_method_cm⁻¹": {"r²SCAN": 943, "HSE06": 1026, "PBEsol": 929, "RPBE": 899}, "methods'_range_as_%_of_their_mean": 13.4}, {"r²SCAN_wavenumber_cm⁻¹": 917, "degeneracy": 1, "lies": "48% above the host's phonon bands", "motion": "It mainly stretches O#4–O#1.", "shares_of_its_kinetic_energy": {"O#4": 0.54, "O#1": 0.45}, "moves_for_a_longest_of_1": {"O#1": "0.64 -0.06 -0.65", "O#4": "-0.56 -0.23 0.79"}, "changes_of_bonds_with_those_moves": {"O#1–O#4": 1.89, "O#1–Y#5": 0.42, "O#1–Y#7": -0.51, "O#1–Y#6": 0.25}, "direction_of_O#1's_move": "4° from a ⟨110⟩ direction", "isotopes_in_r²SCAN": [{"change": "¹⁸O in place of ¹⁶O at O#2 and O#1", "wavenumber_cm⁻¹": 894, "shift_cm⁻¹": -23.1}, {"change": "¹⁸O in place of ¹⁶O at O#4", "wavenumber_cm⁻¹": 890, "shift_cm⁻¹": -27.7}], "by_method_cm⁻¹": {"r²SCAN": 917, "HSE06": 1001, "PBEsol": 906, "RPBE": 876}, "methods'_range_as_%_of_their_mean": 13.5}], "light_atoms_in_r²SCAN": [{"atom": "O#2", "neighbours_Å": {"O#3": 1.469, "Y#6": 2.222, "Y#8": 2.231, "Y#9": 2.417}, "principal_axes": [{"axis": "-0.67 0.61 0.43", "force_constant_eV/Å²": 25.0, "own_wavenumber_cm⁻¹": 653, "quartiles_cm⁻¹": [280, 450, 940]}, {"axis": "0.08 0.64 -0.77", "force_constant_eV/Å²": 16.0, "own_wavenumber_cm⁻¹": 522, "quartiles_cm⁻¹": [500, 550, 570]}, {"axis": "0.74 0.48 0.47", "force_constant_eV/Å²": 4.96, "own_wavenumber_cm⁻¹": 290, "quartiles_cm⁻¹": [270, 290, 310]}]}, {"atom": "O#1", "neighbours_Å": {"O#4": 1.478, "Y#5": 2.218, "Y#7": 2.23, "Y#6": 2.383}, "principal_axes": [{"axis": "-0.76 0.30 0.57", "force_constant_eV/Å²": 27.3, "own_wavenumber_cm⁻¹": 681, "quartiles_cm⁻¹": [450, 590, 920]}, {"axis": "0.20 -0.73 0.65", "force_constant_eV/Å²": 13.7, "own_wavenumber_cm⁻¹": 482, "quartiles_cm⁻¹": [250, 500, 590]}, {"axis": "0.62 0.61 0.50", "force_constant_eV/Å²": 5.43, "own_wavenumber_cm⁻¹": 304, "quartiles_cm⁻¹": [280, 300, 330]}]}], "bonds_by_method_Å": {"O#2–O#3": {"r²SCAN": 1.469, "HSE06": 1.44, "PBEsol": 1.461, "RPBE": 1.483}, "O#1–O#4": {"r²SCAN": 1.478, "HSE06": 1.447, "PBEsol": 1.47, "RPBE": 1.491}}, "host_crystal": {"primitive_cell_Å": ["5.3045 5.3045 5.3045", "5.3045 -5.3045 -5.3045", "-5.3045 5.3045 -5.3045"], "supercell_matrices": {"80 sites": [[1, 0, 1], [0, 1, 1], [-1, -1, 0]]}}, "run_times": ["r²SCAN relaxation, force constants and local modes, in VASP, in the small cell (82 atoms): 3,476 s on 16 vCPUs (AMD EPYC).", "HSE06 relaxation and displacements, in VASP, in the small cell (82 atoms): 2,181 s on 32 vCPUs (Intel Xeon).", "PBEsol relaxation and displacements, in VASP, in the small cell (82 atoms): 776 s on 16 vCPUs (Intel Xeon).", "RPBE relaxation and displacements, in VASP, in the small cell (82 atoms): 689 s on 16 vCPUs (AMD EPYC).", "r²SCAN single point at another spin, in VASP, in the small cell (82 atoms): 200 s on 16 vCPUs (AMD EPYC)."]}